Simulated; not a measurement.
{"material": "I4/mmm Ba₄As₂O(001) on F-43m AlP(110)", "family": "junctions of semiconductors and insulators", "design": {"substrate": "AlP", "film": "Ba4As2O", "fit": 1}, "method": "One abrupt interface between two stoichiometric slabs in vacuum, at 0 K, with the film strained to the substrate. Each crystal was relaxed beforehand in r²SCAN+rVV10 in VASP. The learned potential PET-MAD ranked its faces and endings, and with D3 chose the arrangement, and but for a ferromagnet set the film's thinning and inner displacements and each slab's far face, which DFT holds as they are. r²SCAN+rVV10 in our DFT code (PAW, 480 eV, dipole correction) relaxed up to 6 Å on each side of the interface, and the same atoms of each slab alone, for up to three pairs of endings. The values are those of the pair with the highest work of separation less what its two cuts cost in the potential. Band edges are those of the unstrained bulk crystals in HSE06, plus any spin–orbit shift from r²SCAN in VASP, lined up by the atoms' potentials in each slab's middle, and followed to the interface along any field there.", "check_against_measurements": {"summary": "The valence offsets were compared with published measurements on 103 pairs, whatever face was measured, and the conduction offsets on 40, many of them derived from measured gaps. They were 0.91 and 0.93 eV off (root mean square). Half of the valence offsets were within 0.38 eV, but 19 missed by over 1 eV, and the worst by 3.9 eV. Sorted afterwards, those with a face that is said to be made neutral by a partly filled plane, or with a warning of a field, did no better than predicting no change, and those with a gap of over 6 eV were about 1.2 eV off. The work and the dipole are unchecked. About a fifth of the library was added after this comparison: most of its magnets, ordered alloys and semimetals, every crystal of over 24 atoms, and those with Pr, Nd or a noble gas.", "properties": {"valence offset": {"bar": "missed, with a mean error in a change of 0.92 eV, against a bar of 0.35 and 1.76 for predicting no change", "least_change_taken_as_resolved": "0.95 eV"}, "conduction offset": {"bar": "missed, with a mean error in a change of 0.70 eV, against a bar of 0.35 and 1.42 for predicting no change", "least_change_taken_as_resolved": "0.95 eV"}}}, "warnings": ["Nothing tests whether the two crystals would react, or whether this interface could be grown. Other faces, endings or oxygen contents can give very different values."], "caution": "Some of these results are doubtful; see the notes after them.", "substrate": {"formula": "AlP", "space_group": "F-43m", "lattice_lengths_A": [5.464, 5.464, 5.464], "face": "(110)", "cells_in_the_ending": 1, "outer_planes_before_relaxing": "AlP, AlP at 1.9 Å", "hse06_gap_eV": 2.27, "spin_orbit_coupling_included": false, "bare_ionisation_energy_eV": 6.29, "bare_electron_affinity_eV": 4.03}, "film": {"formula": "Ba4As2O", "space_group": "I4/mmm", "lattice_lengths_A": [5.136, 5.136, 17.242], "face": "(001)", "cells_in_the_ending": 1, "outer_planes_before_relaxing": "Ba, As at 0.7 Å", "hse06_gap_eV": 1.13, "spin_orbit_coupling_included": true, "bare_ionisation_energy_eV": 3.17, "bare_electron_affinity_eV": 2.03}, "fit": "5 cells of Ba₄As₂O(001) on 6 of AlP(110), with [120] along [001], in 126.6 Å² and 225 atoms; the film is strained by +0.9% and −4.9% in the plane and +1.4% along its normal", "values": {"valence_offset_eV": 1.33, "conduction_offset_eV": 0.2, "work_of_separation_J_per_m2": 0.58, "shortest_distance_across_A": 2.5, "interface_dipole_eV": -1.79, "alignment": "staggered (type II), with the lower conduction edge in AlP and the higher valence edge in Ba₄As₂O"}, "standard_errors": {}, "definitions": {"valence_offset_eV": "The film's valence edge less the substrate's.", "conduction_offset_eV": "The film's conduction edge less the substrate's.", "work_of_separation_J_per_m2": "The energy to part the interface into two relaxed slabs, with the film still strained.", "shortest_distance_across_A": "The shortest distance between an atom of the substrate and one of the film.", "interface_dipole_eV": "How far joining raises the film's levels against the substrate's, from where a common vacuum level puts them."}, "search": ["the learned potential PET-MAD, with D3's dispersion, relaxed 32 placings, and has a work of separation of 0.57 J/m² for this one", "AlP ends, before relaxing and in one cell of its face, in AlP, AlP at 1.9 Å", "Ba₄As₂O ends, before relaxing and in one cell of its face, in Ba, As at 0.7 Å"], "other_endings": [], "bonding": "shortest distance across 2.50 Å (As–Al, the film's atom first); contacts within 1.17 times their covalent radii and 0.7 Å of both atoms' shortest: As–Al 1.6 per nm² at 2.50–2.52 Å, Ba–P 5.5 per nm² at 3.11–3.71 Å, Ba–Al 2.4 per nm² at 3.52–3.74 Å", "structure": {"cell_A": [[0.0, 10.927, 0.0], [-11.59, 0.0, 0.0], [0.0, 0.0, 57.6]], "symbols": "Al P Al P Al P Al P Al P Al P Al P Al P Al P Al P Al P Al P Al P Al P Al P Al P Al P Al P Al P Al P Al P Al P Al P Al P Al P Al P Al P Al P Al P Al P Al P Al P Al P Al P Al P Al P Al P Al P Al P Al P Al P Al P Al P Al P Al P Al P Al P Al P Al P Al P Al P Al P Al P Al P Al P Al P Al P Al P Al P Al P Ba As Ba Ba O As Ba Ba As Ba Ba O As Ba Ba As Ba Ba O As Ba Ba As Ba Ba O As Ba Ba As Ba Ba O As Ba Ba As Ba Ba O As Ba Ba As Ba Ba O As Ba Ba As Ba Ba O As Ba Ba As Ba Ba O As Ba Ba As Ba Ba O As Ba Ba As Ba Ba O As Ba Ba As Ba Ba O As Ba Ba As Ba Ba O As Ba Ba As Ba Ba O As Ba Ba As Ba Ba O As Ba", "substrate_atoms": 120, "positions_from_the_learned_potential_A": [[-5.8, 2.33, 7.35], [-7.73, 1.22, 6.75], [-7.73, 0.0, 8.77], [-5.8, 4.1, 8.86], [-5.79, 2.72, 10.8], [-7.73, 1.34, 10.76], [-7.73, 0.0, 12.71], [-5.8, 4.1, 12.71], [-5.8, 2.73, 14.64], [-7.73, 1.37, 14.64], [-7.73, 0.0, 16.57], [-5.8, 4.1, 16.57], [-5.8, 2.73, 18.5], [-7.73, 1.37, 18.5], [-7.71, 0.0, 20.4], [-5.8, 4.07, 20.47], [-5.72, 2.73, 22.45], [-7.71, 1.4, 22.36], [-7.77, 10.47, 23.73], [-5.66, 3.92, 24.49], [-5.8, 7.79, 7.35], [-7.73, 6.69, 6.75], [-7.73, 5.47, 8.77], [-5.8, 9.56, 8.86], [-5.79, 8.18, 10.8], [-7.73, 6.81, 10.76], [-7.73, 5.46, 12.71], [-5.8, 9.56, 12.71], [-5.8, 8.2, 14.64], [-7.73, 6.83, 14.64], [-7.73, 5.46, 16.57], [-5.8, 9.56, 16.57], [-5.8, 8.2, 18.5], [-7.73, 6.83, 18.5], [-7.71, 5.49, 20.5], [-5.81, 9.54, 20.44], [-5.86, 8.18, 22.37], [-7.72, 6.74, 22.57], [-7.61, 5.27, 24.62], [-5.83, 9.48, 24.31], [-1.94, 2.33, 7.35], [-3.87, 1.22, 6.75], [-3.86, 0.0, 8.77], [-1.93, 4.1, 8.86], [-1.93, 2.72, 10.8], [-3.86, 1.34, 10.76], [-3.86, 0.0, 12.71], [-1.93, 4.1, 12.71], [-1.93, 2.73, 14.64], [-3.86, 1.37, 14.64], [-3.86, 0.0, 16.57], [-1.93, 4.1, 16.57], [-1.93, 2.73, 18.5], [-3.86, 1.37, 18.5], [-3.88, 0.0, 20.47], [-1.95, 4.08, 20.44], [-2.0, 2.65, 22.35], [-3.88, 1.27, 22.5], [-3.94, 10.9, 24.6], [-1.91, 3.95, 24.33], [-1.94, 7.79, 7.35], [-3.87, 6.69, 6.75], [-3.86, 5.47, 8.77], [-1.93, 9.56, 8.86], [-1.93, 8.18, 10.8], [-3.86, 6.81, 10.76], [-3.86, 5.46, 12.71], [-1.93, 9.56, 12.71], [-1.93, 8.2, 14.64], [-3.86, 6.83, 14.64], [-3.86, 5.46, 16.57], [-1.93, 9.56, 16.57], [-1.93, 8.2, 18.5], [-3.86, 6.83, 18.5], [-3.88, 5.45, 20.38], [-1.93, 9.56, 20.44], [-1.98, 8.22, 22.39], [-3.89, 6.87, 22.31], [-3.84, 5.03, 23.7], [-1.95, 9.46, 24.38], [-9.66, 2.33, 7.35], [-0.0, 1.22, 6.75], [-0.0, 0.0, 8.77], [-9.66, 4.1, 8.86], [-9.66, 2.72, 10.8], [-11.59, 1.34, 10.76], [0.0, 0.0, 12.71], [-9.66, 4.1, 12.71], [-9.66, 2.73, 14.64], [0.0, 1.37, 14.64], [0.0, 0.0, 16.57], [-9.66, 4.1, 16.57], [-9.66, 2.73, 18.5], [0.0, 1.37, 18.5], [-11.58, 10.9, 20.36], [-9.65, 4.12, 20.42], [-9.62, 2.78, 22.35], [-11.57, 1.42, 22.25], [-0.06, 10.5, 23.59], [-9.66, 4.01, 24.35], [-9.66, 7.79, 7.35], [-0.0, 6.69, 6.75], [-0.0, 5.47, 8.77], [-9.66, 9.56, 8.86], [-9.66, 8.18, 10.8], [-11.59, 6.81, 10.76], [0.0, 5.46, 12.71], [-9.66, 9.56, 12.71], [-9.66, 8.2, 14.64], [0.0, 6.83, 14.64], [0.0, 5.46, 16.57], [-9.66, 9.56, 16.57], [-9.66, 8.2, 18.5], [0.0, 6.83, 18.5], [-0.01, 5.45, 20.39], [-9.64, 9.54, 20.44], [-9.6, 8.16, 22.39], [-0.02, 6.87, 22.34], [-11.59, 4.92, 23.57], [-9.75, 9.49, 24.38], [-10.41, 6.23, 50.85], [-6.92, 5.13, 50.1], [-9.24, 4.05, 47.76], [-8.08, 7.32, 47.88], [-10.4, 6.23, 48.28], [-6.92, 5.14, 45.28], [-10.4, 6.23, 44.6], [-6.92, 5.14, 41.99], [-10.4, 6.23, 41.31], [-8.08, 7.32, 38.93], [-9.24, 4.04, 38.93], [-6.92, 5.14, 38.92], [-10.4, 6.23, 36.54], [-6.92, 5.14, 35.86], [-10.4, 6.23, 33.25], [-6.92, 5.13, 32.57], [-9.18, 4.22, 29.69], [-8.13, 7.52, 30.05], [-10.36, 6.21, 30.64], [-7.63, 5.54, 27.14], [-10.68, 6.94, 26.37], [-5.77, 8.42, 50.85], [-2.29, 7.32, 50.1], [-4.6, 6.23, 47.76], [-3.45, 9.51, 47.88], [-5.76, 8.42, 48.28], [-2.28, 7.32, 45.28], [-5.76, 8.41, 44.6], [-2.28, 7.32, 41.99], [-5.76, 8.41, 41.31], [-3.44, 9.51, 38.93], [-4.6, 6.23, 38.93], [-2.28, 7.32, 38.92], [-5.76, 8.41, 36.54], [-2.28, 7.32, 35.86], [-5.76, 8.41, 33.25], [-2.28, 7.32, 32.57], [-4.45, 6.28, 30.25], [-3.48, 9.63, 30.05], [-5.72, 8.38, 29.51], [-2.18, 7.26, 27.93], [-5.2, 7.86, 26.88], [-8.09, 1.86, 50.85], [-4.6, 0.76, 50.1], [-6.92, 10.6, 47.76], [-5.77, 2.95, 47.88], [-8.08, 1.86, 48.28], [-4.6, 0.77, 45.28], [-8.08, 1.86, 44.6], [-4.6, 0.76, 41.99], [-8.08, 1.86, 41.31], [-5.76, 2.95, 38.93], [-6.92, 10.6, 38.93], [-4.6, 0.77, 38.92], [-8.08, 1.86, 36.54], [-4.6, 0.77, 35.86], [-8.08, 1.86, 33.25], [-4.6, 0.76, 32.57], [-6.82, 10.67, 28.92], [-5.83, 2.87, 30.34], [-8.02, 1.91, 29.52], [-4.24, 0.52, 27.08], [-8.81, 2.06, 26.72], [-3.45, 4.05, 50.85], [-11.56, 2.95, 50.1], [-2.29, 1.86, 47.76], [-1.13, 5.14, 47.88], [-3.45, 4.05, 48.28], [-11.56, 2.95, 45.28], [-3.44, 4.04, 44.6], [-11.56, 2.95, 41.99], [-3.44, 4.04, 41.31], [-1.12, 5.14, 38.93], [-2.28, 1.86, 38.93], [-11.55, 2.95, 38.92], [-3.44, 4.04, 36.54], [-11.56, 2.95, 35.86], [-3.44, 4.04, 33.25], [-11.55, 2.95, 32.57], [-2.1, 1.95, 30.34], [-1.03, 5.14, 30.07], [-3.63, 3.96, 29.78], [-0.07, 2.86, 27.96], [-3.37, 3.72, 27.13], [-1.14, 10.6, 50.85], [-9.24, 9.5, 50.1], [-11.56, 8.42, 47.76], [-10.4, 0.76, 47.88], [-1.13, 10.6, 48.28], [-9.24, 9.51, 45.28], [-1.13, 10.6, 44.6], [-9.24, 9.51, 41.99], [-1.12, 10.6, 41.31], [-10.4, 0.77, 38.93], [-11.55, 8.41, 38.93], [-9.24, 9.51, 38.92], [-1.12, 10.6, 36.54], [-9.24, 9.51, 35.86], [-1.13, 10.6, 33.25], [-9.24, 9.51, 32.57], [-0.01, 8.4, 30.22], [-10.24, 0.78, 30.32], [-1.16, 10.62, 30.49], [-9.59, 9.62, 27.92], [-1.01, 10.67, 27.11]], "relaxed_positions_A": [[-5.8, 2.33, 7.35], [-7.73, 1.22, 6.75], [-7.73, 0.0, 8.77], [-5.8, 4.1, 8.86], [-5.79, 2.72, 10.8], [-7.73, 1.34, 10.76], [-7.73, 0.0, 12.71], [-5.8, 4.1, 12.71], [-5.8, 2.73, 14.64], [-7.73, 1.37, 14.64], [-7.73, 0.0, 16.57], [-5.8, 4.1, 16.57], [-5.8, 2.73, 18.5], [-7.73, 1.37, 18.5], [-7.71, 0.0, 20.42], [-5.8, 4.07, 20.47], [-5.71, 2.74, 22.47], [-7.71, 1.41, 22.38], [-7.77, 10.5, 23.79], [-5.66, 3.95, 24.51], [-5.8, 7.79, 7.35], [-7.73, 6.69, 6.75], [-7.73, 5.47, 8.77], [-5.8, 9.56, 8.86], [-5.79, 8.18, 10.8], [-7.73, 6.81, 10.76], [-7.73, 5.46, 12.71], [-5.8, 9.56, 12.71], [-5.8, 8.2, 14.64], [-7.73, 6.83, 14.64], [-7.73, 5.46, 16.57], [-5.8, 9.56, 16.57], [-5.8, 8.2, 18.5], [-7.73, 6.83, 18.5], [-7.72, 5.49, 20.51], [-5.8, 9.54, 20.44], [-5.86, 8.19, 22.39], [-7.72, 6.74, 22.57], [-7.61, 5.29, 24.65], [-5.82, 9.49, 24.32], [-1.94, 2.33, 7.35], [-3.87, 1.22, 6.75], [-3.86, 0.0, 8.77], [-1.93, 4.1, 8.86], [-1.93, 2.72, 10.8], [-3.86, 1.34, 10.76], [-3.86, 0.0, 12.71], [-1.93, 4.1, 12.71], [-1.93, 2.73, 14.64], [-3.86, 1.37, 14.64], [-3.86, 0.0, 16.57], [-1.93, 4.1, 16.57], [-1.93, 2.73, 18.5], [-3.86, 1.37, 18.5], [-3.87, 0.01, 20.5], [-1.94, 4.08, 20.44], [-2.0, 2.66, 22.36], [-3.88, 1.26, 22.52], [-3.94, 10.92, 24.65], [-1.91, 3.96, 24.32], [-1.94, 7.79, 7.35], [-3.87, 6.69, 6.75], [-3.86, 5.47, 8.77], [-1.93, 9.56, 8.86], [-1.93, 8.18, 10.8], [-3.86, 6.81, 10.76], [-3.86, 5.46, 12.71], [-1.93, 9.56, 12.71], [-1.93, 8.2, 14.64], [-3.86, 6.83, 14.64], [-3.86, 5.46, 16.57], [-1.93, 9.56, 16.57], [-1.93, 8.2, 18.5], [-3.86, 6.83, 18.5], [-3.88, 5.45, 20.4], [-1.93, 9.56, 20.44], [-1.96, 8.25, 22.43], [-3.88, 6.88, 22.3], [-3.84, 5.07, 23.71], [-1.96, 9.48, 24.43], [-9.66, 2.33, 7.35], [-0.0, 1.22, 6.75], [-0.0, 0.0, 8.77], [-9.66, 4.1, 8.86], [-9.66, 2.72, 10.8], [-11.59, 1.34, 10.76], [0.0, 0.0, 12.71], [-9.66, 4.1, 12.71], [-9.66, 2.73, 14.64], [0.0, 1.37, 14.64], [0.0, 0.0, 16.57], [-9.66, 4.1, 16.57], [-9.66, 2.73, 18.5], [0.0, 1.37, 18.5], [-11.57, 10.9, 20.39], [-9.65, 4.11, 20.42], [-9.62, 2.78, 22.38], [-11.57, 1.42, 22.28], [-0.06, 10.53, 23.68], [-9.64, 4.02, 24.38], [-9.66, 7.79, 7.35], [-0.0, 6.69, 6.75], [-0.0, 5.47, 8.77], [-9.66, 9.56, 8.86], [-9.66, 8.18, 10.8], [-11.59, 6.81, 10.76], [0.0, 5.46, 12.71], [-9.66, 9.56, 12.71], [-9.66, 8.2, 14.64], [0.0, 6.83, 14.64], [0.0, 5.46, 16.57], [-9.66, 9.56, 16.57], [-9.66, 8.2, 18.5], [0.0, 6.83, 18.5], [-0.01, 5.46, 20.41], [-9.63, 9.53, 20.45], [-9.6, 8.17, 22.41], [-0.01, 6.87, 22.35], [-11.57, 4.96, 23.65], [-9.74, 9.48, 24.42], [-10.42, 6.22, 50.84], [-6.93, 5.12, 50.1], [-9.25, 4.03, 47.75], [-8.1, 7.31, 47.87], [-10.41, 6.22, 48.27], [-6.93, 5.12, 45.27], [-10.41, 6.22, 44.59], [-6.93, 5.12, 41.98], [-10.41, 6.21, 41.3], [-8.09, 7.31, 38.92], [-9.25, 4.03, 38.92], [-6.93, 5.12, 38.91], [-10.41, 6.22, 36.53], [-6.93, 5.12, 35.85], [-10.41, 6.22, 33.25], [-6.93, 5.12, 32.56], [-9.24, 4.2, 29.7], [-8.12, 7.48, 30.08], [-10.37, 6.2, 30.63], [-7.64, 5.53, 27.14], [-10.68, 6.94, 26.42], [-5.79, 8.41, 50.84], [-2.3, 7.3, 50.1], [-4.62, 6.22, 47.75], [-3.46, 9.49, 47.87], [-5.78, 8.4, 48.27], [-2.3, 7.31, 45.27], [-5.77, 8.4, 44.59], [-2.3, 7.31, 41.98], [-5.77, 8.4, 41.3], [-3.46, 9.49, 38.92], [-4.61, 6.21, 38.92], [-2.3, 7.31, 38.91], [-5.77, 8.4, 36.53], [-2.3, 7.31, 35.85], [-5.77, 8.4, 33.25], [-2.3, 7.31, 32.56], [-4.48, 6.24, 30.25], [-3.49, 9.55, 30.11], [-5.73, 8.34, 29.5], [-2.2, 7.24, 27.96], [-5.23, 7.89, 26.91], [-8.1, 1.85, 50.84], [-4.62, 0.75, 50.1], [-6.94, 10.59, 47.75], [-5.78, 2.94, 47.87], [-8.1, 1.85, 48.27], [-4.61, 0.75, 45.27], [-8.09, 1.85, 44.59], [-4.62, 0.75, 41.98], [-8.09, 1.84, 41.3], [-5.77, 2.94, 38.92], [-6.93, 10.59, 38.92], [-4.61, 0.75, 38.91], [-8.09, 1.84, 36.53], [-4.62, 0.75, 35.85], [-8.09, 1.84, 33.25], [-4.61, 0.75, 32.56], [-6.82, 10.64, 29.02], [-5.85, 2.87, 30.3], [-8.04, 1.91, 29.47], [-4.3, 0.54, 27.09], [-8.78, 2.04, 26.74], [-3.47, 4.04, 50.84], [-11.57, 2.93, 50.1], [-2.3, 1.85, 47.75], [-1.14, 5.12, 47.87], [-3.46, 4.03, 48.27], [-11.57, 2.94, 45.27], [-3.46, 4.03, 44.59], [-11.57, 2.94, 41.98], [-3.45, 4.03, 41.3], [-1.14, 5.12, 38.92], [-2.3, 1.84, 38.92], [-11.57, 2.94, 38.91], [-3.46, 4.03, 36.53], [-11.57, 2.94, 35.85], [-3.46, 4.03, 33.25], [-11.57, 2.94, 32.56], [-2.14, 1.93, 30.36], [-1.06, 5.13, 30.11], [-3.63, 3.95, 29.79], [-0.08, 2.85, 27.95], [-3.3, 3.75, 27.14], [-1.15, 10.59, 50.84], [-9.25, 9.49, 50.1], [-11.57, 8.4, 47.75], [-10.42, 0.75, 47.87], [-1.14, 10.59, 48.27], [-9.25, 9.49, 45.27], [-1.14, 10.59, 44.59], [-9.25, 9.49, 41.98], [-1.14, 10.58, 41.3], [-10.41, 0.75, 38.92], [-11.57, 8.4, 38.92], [-9.25, 9.49, 38.91], [-1.14, 10.59, 36.53], [-9.25, 9.49, 35.85], [-1.14, 10.59, 33.25], [-9.25, 9.49, 32.56], [0.02, 8.4, 30.25], [-10.25, 0.79, 30.28], [-1.18, 10.61, 30.15], [-9.53, 9.58, 27.92], [-1.06, 10.61, 27.28]], "largest_force_eV_per_A": 0.03}, "notes_on_the_results": {"known_limit": "The crystals have begun to react or mix, which the values include, where atoms have lost at least half of their shortest bonds to their own crystal and are bonded to the other: 1 Ba of Ba₄As₂O (from O to P). Our DFT code often warns that a k-mesh, which is shifted off Γ, lacks the crystal's symmetry. For 107 bulk crystals with that warning, the HSE06 gaps were within 0.1 eV of VASP's. Its effect on the slabs is untested."}, "run_times": ["structure search with the learned potential PET-MAD and D3 (225 atoms): 631 s on 16 vCPUs (AMD EPYC).", "r²SCAN+rVV10 potentials and edges of a bulk crystal in our DFT code, 2 runs (2 to 7 atoms): 6 to 12 s each on 16 vCPUs (AMD EPYC).", "HSE06 band edges of a bulk crystal in our DFT code, 2 runs (2 to 7 atoms): 4 to 10 s each on 16 vCPUs (AMD EPYC).", "r²SCAN+rVV10 relaxation of a slab in our DFT code, 3 runs (105 to 225 atoms): 44 to 1,736 s each on 16 vCPUs (AMD EPYC, Intel Xeon).", "r²SCAN+rVV10 single point of a slab in our DFT code, 3 runs (105 to 225 atoms): 25 to 181 s each on 16 vCPUs (AMD EPYC)."]}